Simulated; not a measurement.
{"property": "how strain changes a point defect's energies", "host": "rutile SnO2", "formula": "SnO2", "defect": "Al on a site of Sn paired with Ta on a site of Sn", "symbol": "Al_Sn–Ta_Sn", "method": "Plane-wave PAW DFT, in a supercell of 120 sites with one k-point away from Γ, Gaussian smearing of 0.01 eV and no symmetry, at 0 K and without vibrations, dispersion or spin–orbit coupling. Each charge starts from its own lowest site, structure and spin, which a search of many sites, rebonded shapes and random moves had found in r²SCAN and HSE06, without strain and with an older build. HSE06 relaxed the atoms to 0.005 eV/Å without strain, and to 0.01 at each strain of the series. DD-r²SCAN, r²SCAN and HSEsol each moved the atoms again, without strain. Each method has its own lattice and elastic constants, and its cutoff's middle is 510 eV in HSE06, 570 eV in DD-r²SCAN, 570 eV in r²SCAN and 570 eV in HSEsol. DD-r²SCAN is a dielectric-dependent global hybrid on r²SCAN, whose 24.3% of exact exchange is the inverse of r²SCAN's optical permittivity. G₀W₀ gives only the slope of the host's gap, on r²SCAN's orbitals and lattice and among 4×4×4 k-points, and warned that its gap or screening isn't converged. Each relaxed cell was searched for lower electronic states, with an open shell's net spin held. A strained one starts from the unstrained structure and magnetic order, so another form may come lower under strain. Dipoles come from the stress less the perfect supercell's, averaged over the defect's own symmetry. Charged formation energies have Kumagai and Oba's correction, with r²SCAN's static permittivity and its slope in the strain. Their dipoles take the band edge's own slope, in place of the program's estimated offset.", "known_error": "Against measurements, and as a share of their mean size, HSE06 missed the volumes of 12 dopants in Si, Ge, GaAs and diamond by 20% on average, the pressure shifts of 16 levels in Si, Ge, GaAs and InP by 19%, and the traceless dipoles of 6 defects in Si and diamond by 26%, with every clear sign right. Most of those levels' shifts are largely the band's own. No other host was checked, and so no oxide or nitride.", "definitions": "Strain and stress are positive in tension. The conventional cell's a lies along x and its b in the plane of x and y, and tensors are listed as xx, yy, zz, yz, xz and xy. The elastic dipole is minus the formation energy's slope in the strain, with the atoms' chemical potentials fixed. The relaxation volume is that energy's slope in the pressure, where 1 Å³ is 6.24 meV/GPa. It's the crystal's change of volume at a fixed number of sites. An atom's listed neighbours are only its nearest, and may leave out bonds that are over about a tenth longer. A charged defect's values depend on where its electrons go, and have the Fermi level tied to the valence band's top unless they name the conduction band. Where a strain splits either edge, dipoles and slopes take its mean, while the series takes the highest valence state and the lowest conduction one. Under biaxial strain the crystal is a film on the named plane with a free face, and under uniaxial stress a bar along the named direction with free sides, both by linear elasticity. The values hold only for the printed form and its copies under the host's symmetry. Any form on an unlike site or along an unlike bond wasn't strained, though it can lie close in energy and have slopes of the other sign.", "notes": ["All the methods share a supercell and k-point that needn't have the host's symmetry. Where an unpaired electron has nearly equal orbitals to choose from, that can pick one or turn the dipole.", "r²SCAN has no value for the charge +1, since its spin was shared out differently."], "host_crystal": {"space_group": "P4_2/mnm", "a_b_c_Å": {"HSE06": [4.755, 4.755, 3.188], "DD-r²SCAN": [4.721, 4.721, 3.172], "r²SCAN": [4.76, 4.76, 3.201], "HSEsol": [4.718, 4.718, 3.172]}, "volume_per_atom_Å3": {"HSE06": 12.01, "DD-r²SCAN": 11.78, "r²SCAN": 12.08, "HSEsol": 11.77}, "bulk_modulus_GPa": {"HSE06": 206, "DD-r²SCAN": 227, "r²SCAN": 203, "HSEsol": 220}, "elastic_constants_in_HSE06_GPa": {"C11": 259, "C12": 173, "C13": 155, "C33": 454, "C44": 101, "C66": 206}, "band_gap_eV": {"HSE06": 2.94, "DD-r²SCAN": 4.32, "r²SCAN": 1.78, "HSEsol": 3.08}, "gap_under_pressure_meV_per_GPa": {"HSE06": 55.0, "DD-r²SCAN": 53.7, "r²SCAN": 53.5, "HSEsol": 53.4, "G₀W₀": 69.0}, "dipole_to_add_per_unit_charge_for_the_conduction_band_in_HSE06_eV": [10.5, 10.5, 15.2, 0.0, 0.0, 0.0]}, "states": [{"charge": 1, "net_spin_μB": 1, "structure_in_HSE06": {"point_group_within_0.04_Å": "m", "in_words": "One Ta has 6 O at 1.93 to 2.05 Å, and lies on a site of Sn, which in the perfect crystal has 6 neighbours at a mean 2.06 Å. One Al has 6 O at 1.91 to 2.10 Å, and lies on a site of Sn, which in the perfect crystal has 6 neighbours at a mean 2.06 Å. The largest moments, in μB, are 0.82 on O.", "nearest_atoms_Å": ["Ta -0.05 0.05 -1.53", "Al 0.05 -0.05 1.53", "O 0.85 -0.85 -0.02", "O 0.85 -0.85 3.07", "O -1.41 -1.31 1.57", "O -0.93 0.93 -0.05", "O 1.30 1.42 1.57", "O 1.37 1.46 -1.61", "O -1.45 -1.37 -1.62", "O -0.94 0.94 2.99", "O -0.94 0.95 -3.12", "O 0.86 -0.86 -3.12"]}, "Bader_charges_and_volumes_in_HSE06": "Ta +3.15 e and 9.0 Å³; Al +2.60 e and 3.5 Å³; the perfect host's O -1.32 e and 13.1 Å³; the perfect host's Sn +2.64 e and 9.8 Å³", "elastic_dipole_eV": {"HSE06": [-10.2, -10.2, -16.5, -0.6, 0.6, -6.4], "DD-r²SCAN": [-10.4, -10.4, -16.7, -0.5, 0.5, -7.0], "HSEsol": [-10.7, -10.7, -17.0, -0.5, 0.5, -6.0]}, "relaxation_volume_Å3": {"HSE06": -8.8, "DD-r²SCAN": -8.2, "HSEsol": -8.6}, "relaxation_volume_with_the_Fermi_level_at_the_conduction_band_Å3": {"HSE06": 0.0, "DD-r²SCAN": 0.5, "HSEsol": -0.1}, "slopes_of_the_formation_energy": {"meV_per_%_of_biaxial_strain": {"(0 0 1)": {"HSE06": 91, "DD-r²SCAN": 93, "HSEsol": 95}}, "meV_per_%_of_strain_under_uniaxial_stress": {"[1 0 0]": {"HSE06": 19, "DD-r²SCAN": 18, "HSEsol": 19}}}}, {"charge": 0, "net_spin_μB": 0, "structure_in_HSE06": {"point_group_within_0.1_Å": "mm2", "in_words": "One Ta has 6 O at 1.94 to 2.06 Å, and lies on a site of Sn, which in the perfect crystal has 6 neighbours at a mean 2.06 Å. One Al has 6 O at 1.91 to 2.08 Å, and lies on a site of Sn, which in the perfect crystal has 6 neighbours at a mean 2.06 Å.", "nearest_atoms_Å": ["Ta 0.00 0.00 -1.56", "Al 0.00 0.00 1.56", "O -0.89 0.89 3.00", "O 0.89 -0.89 3.00", "O 0.89 -0.89 -0.09", "O -0.89 0.89 -0.09", "O -1.38 -1.38 1.49", "O 1.38 1.38 1.49", "O 1.42 1.41 -1.68", "O -1.42 -1.41 -1.68", "O -0.90 0.90 -3.19", "O 0.90 -0.90 -3.19"]}, "Bader_charges_and_volumes_in_HSE06": "Ta +3.14 e and 9.1 Å³; Al +2.59 e and 3.5 Å³", "elastic_dipole_eV": {"HSE06": [-11.6, -11.6, -18.4, 0.0, 0.0, -2.1], "DD-r²SCAN": [-12.0, -12.0, -18.8, 0.0, 0.0, -2.1], "r²SCAN": [-11.7, -11.7, -18.6, 0.0, 0.0, -2.0], "HSEsol": [-11.9, -11.9, -18.8, 0.0, 0.0, -2.0]}, "relaxation_volume_Å3": {"HSE06": -9.9, "DD-r²SCAN": -9.3, "r²SCAN": -10.2, "HSEsol": -9.5}, "slopes_of_the_formation_energy": {"meV_per_%_of_biaxial_strain": {"(0 0 1)": {"HSE06": 105, "DD-r²SCAN": 108, "r²SCAN": 105, "HSEsol": 105}}, "meV_per_%_of_strain_under_uniaxial_stress": {"[1 0 0]": {"HSE06": 22, "DD-r²SCAN": 22, "r²SCAN": 21, "HSEsol": 21}}}}], "levels": [{"transition": "(+1/0)", "above_the_valence_band_eV": {"HSE06": 0.39, "DD-r²SCAN": 1.01, "HSEsol": 0.3}, "growth_of_its_distance_from_the_valence_band_meV_per_GPa": {"HSE06": -7, "DD-r²SCAN": -7, "HSEsol": -6}, "growth_of_its_distance_from_the_conduction_band_meV_per_GPa": {"HSE06": 62, "DD-r²SCAN": 61, "HSEsol": 59}}], "agreement_of_the_methods": "Each of the defect's volumes and slopes has 3 to 4 methods. Of the 8 that aren't close to zero, they agree on every sign, and their range is a median 5% of the largest size. They agree on the order of the charges' volumes. With r²SCAN in a supercell of 288 sites with its own shape and k-point, the relaxation volume of the charge 0 is -10.2 Å³ against -10.2, which differs by 0% of the host's volume per atom. Its dipole's components change by up to 0.1 eV and its principal values by 0.1, of at most 18.6.", "series_in_HSE06": {"hydrostatic_pressure": {"volume_change_%": [-1.5, 0.0, 1.5], "pressure_GPa": [3.22, 0.0, -2.96], "band_gap_eV": [3.117, 2.944, 2.778], "charge_+1": {"change_in_formation_energy_meV": [-175, 0, 163], "the_same_at_the_conduction_band_meV": [-2, 0, -3], "mean_distance_from_Ta_to_its_6_nearest_O_Å": [1.991, 1.998, 2.004], "mean_distance_from_Al_to_its_6_nearest_O_Å": [1.955, 1.968, 1.981]}, "charge_0": {"change_in_formation_energy_meV": [-197, 0, 186], "mean_distance_from_Ta_to_its_6_nearest_O_Å": [1.993, 2.0, 2.007], "mean_distance_from_Al_to_its_6_nearest_O_Å": [1.968, 1.981, 1.995]}, "(+1/0)_above_the_valence_band_eV": [0.366, 0.387, 0.41]}, "biaxial_strain_on_(0 0 1)": {"strain_%": [-2.0, -1.0, 0.0, 1.0, 2.0], "stress_GPa": [-6.99, -3.38, 0.0, 3.14, 6.02], "volume_change_per_unit_strain": 1.32, "band_gap_eV": [3.184, 3.058, 2.944, 2.844, 2.76], "rise_of_the_valence_top_beyond_its_mean_slope_meV": [-8, -2, 0, -2, -9], "charge_+1": {"change_in_formation_energy_meV": [-212, -98, 0, 81, 145], "the_same_at_the_conduction_band_meV": [28, 16, 0, -19, -39], "mean_distance_from_Ta_to_its_6_nearest_O_Å": [1.988, 1.993, 1.998, 2.002, 2.007], "mean_distance_from_Al_to_its_6_nearest_O_Å": [1.953, 1.96, 1.968, 1.975, 1.982]}, "charge_0": {"change_in_formation_energy_meV": [-236, -112, 0, 98, 181], "mean_distance_from_Ta_to_its_6_nearest_O_Å": [1.99, 1.995, 2.0, 2.005, 2.01], "mean_distance_from_Al_to_its_6_nearest_O_Å": [1.967, 1.974, 1.981, 1.988, 1.994]}, "(+1/0)_above_the_valence_band_eV": [0.363, 0.373, 0.387, 0.405, 0.424]}, "uniaxial_stress_along_[1 0 0]": {"strain_%": [-1.0, 0.0, 1.0], "stress_GPa": [-1.34, 0.0, 1.36], "volume_change_per_unit_strain": 0.27, "band_gap_eV": [2.968, 2.944, 2.923], "charge_+1": {"change_in_formation_energy_meV": [-22, 0, 17], "the_same_at_the_conduction_band_meV": [2, 0, -4], "mean_distance_from_Ta_to_its_6_nearest_O_Å": [1.997, 1.998, 1.999], "mean_distance_from_Al_to_its_6_nearest_O_Å": [1.966, 1.968, 1.97]}, "charge_0": {"change_in_formation_energy_meV": [-21, 0, 23], "mean_distance_from_Ta_to_its_6_nearest_O_Å": [1.999, 2.0, 2.001], "mean_distance_from_Al_to_its_6_nearest_O_Å": [1.98, 1.981, 1.983]}, "(+1/0)_above_the_valence_band_eV": [0.388, 0.387, 0.393]}}, "run_times": ["HSE06 relaxation and search for lower states of the perfect supercell, in the DFT code (120 atoms): 27 s on one H200.", "HSE06 relaxation and search for lower states, in the DFT code, 2 runs (120 atoms): 28 to 38 s each on one H100.", "HSE06 relaxations and searches for lower states under strain of the perfect supercell, in the DFT code, 2 runs (120 atoms): 42 to 43 s each on one H200.", "HSE06 relaxations and searches for lower states under strain of the perfect supercell, in the DFT code (120 atoms): 67 s on one H100.", "HSE06 relaxations and searches for lower states under strain, in the DFT code, 2 runs (120 atoms): 150 to 179 s each on one H100.", "DD-r²SCAN relaxation and search for lower states of the perfect supercell, in the DFT code (120 atoms): 31 s on one H200.", "DD-r²SCAN relaxation and search for lower states, in the DFT code, 2 runs (120 atoms): 35 to 39 s each on one H100.", "r²SCAN relaxation and search for lower states of the perfect supercell, in the DFT code (120 atoms): 69 s on 8 vCPUs (AMD EPYC).", "r²SCAN relaxation and search for lower states, in the DFT code, 2 runs (120 atoms): 152 to 723 s each on 8 vCPUs (AMD EPYC 9755).", "HSEsol relaxation and search for lower states of the perfect supercell, in the DFT code (120 atoms): 30 s on one H200.", "HSEsol relaxation and search for lower states, in the DFT code, 2 runs (120 atoms): 38 to 40 s each on one H100.", "r²SCAN relaxation and search for lower states of the perfect supercell, in the DFT code (288 atoms): 139 s on 32 vCPUs (AMD EPYC).", "r²SCAN relaxation and search for lower states, in the DFT code, 2 runs (288 atoms): 405 to 1,373 s each on 32 vCPUs (AMD EPYC 9755, Intel Xeon Platinum 8488C)."]}